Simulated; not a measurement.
{"formula": "Y8Sn5P", "space_group": "I-4", "property": "orbital make-up of the electronic states", "method": {"name": "r²SCAN, with Löwdin's projections of the states", "program": "our DFT code", "known_error": "In our tests on 61 crystals, our DFT code and VASP agreed within 0.05 eV on a centre and 1 point on a share nine times in ten, but another choice of orbitals often changes a share by 10 to 60% of itself, and typically moves a centre by 0.1 eV, or by 0.3 for an early metal's d and 0.7 for a metal's p."}, "notes": ["Our DFT code projects the states on free atoms' orbitals, made orthogonal by Löwdin's method, and our own script averages over energy, so counts and shares are approximate.", "A shell's centre is the mean energy of the middle 80% of its filled states, over all its element's atoms, and its marks are the means around their 10% and 90% points. Its count includes its share of the bonds, so a formally empty shell has one too.", "Energies are from the Fermi level, and states are counted down to −17 eV. A shell may have gaps between its marks, so its centre is a mean and needn't be a level. Weight in a distant band can pull a mark far out, and the centre too.", "Densities of states are of both spins, and are converged to about 5%, except beside narrow peaks and in dips. Those at the Fermi level are averaged over about 0.1 eV, so beside a steep edge they take in its tail.", "The rest of the states lies in shells that aren't named, such as most elements' outer s, or in no orbital, as between the atoms. Most metals' empty p shells aren't projected on, so their neighbours' counts and shares take in part of that weight.", "The d shell of Y is wide enough to take in part of the neighbours' states, so its weight in the filled states and at the Fermi level can be too high.", "These states are calculated without spin–orbit coupling, which would split Sn 5p."], "caution": "The crystal's structure or ground state is in some doubt; see the notes after the results.", "structure": {"cell": {"a": 9.123, "c": 9.291}, "sites": [["Y", "8g", 0.0726, 0.3213, 0.9461], ["Y", "8g", 0.0667, 0.1958, 0.3011], ["Sn", "2a", 0, 0, 0], ["Sn", "8g", 0.1218, 0.249, 0.625], ["P", "2c", 0, 0.5, 0.25]], "relaxed_in": "r²SCAN", "starting_structure": "a guess, made by putting other elements into a known structure and scaling its cell"}, "values": {"filled_shells": {"Y 4d": {"electrons_per_atom": 2.0, "centre_eV": -2.25, "lower_mark_eV": null, "upper_mark_eV": -0.6}, "Sn 5s": {"electrons_per_atom": 1.3, "centre_eV": -7.55, "lower_mark_eV": -8.2, "upper_mark_eV": -6.1}, "Sn 5p": {"electrons_per_atom": 3.2, "centre_eV": -2.11, "lower_mark_eV": -3.7, "upper_mark_eV": -1.0}, "P 3p": {"electrons_per_atom": 4.0, "centre_eV": -3.35, "lower_mark_eV": -4.1, "upper_mark_eV": -2.0}}, "states_at_the_fermi_level_per_eV_per_atom": 0.62, "mean_states_per_eV_per_atom_in_ranges_from_the_fermi_level": {"−1.5 to 0 eV": 0.51, "−0.3 to 0 eV": 0.26, "0 to 0.3 eV": 0.97, "0 to 1.5 eV": 0.74}, "shares_at_the_fermi_level_percent": {"Y 4d": 89, "Sn 5p": 4, "P 3p": 1, "the rest": 6}, "states_at_the_fermi_level_per_eV_per_atom_of_its_element": {"Y 4d": 0.96, "Sn 5s": 0.006, "Sn 5p": 0.077, "P 3p": 0.046}}, "ground_state": {"method": "r²SCAN", "program": "our DFT code", "energy_above_hull_meV_per_atom": 77, "magnetic_order": "ferromagnetic", "kind_of_order_is_decided_in_this_method": false}, "notes_on_the_results": {"notes": ["Part of Y 4d lies far down, among the s bands, which pull its lower mark down to −6.3 eV, so that isn't given as a value.", "Within 1.5 eV of the Fermi level the density of states, per eV and atom and averaged over about 0.1 eV, is highest (1.00) at +0.15 eV. It stays above half of that from −0.08 to +0.83 eV. Within 1.5 eV of the Fermi level it is lowest (0.060) at −0.30 eV.", "The remaining notes are on the crystal's structure and ground state.", "The magnetic order is undecided, since no order with opposed spins was tried. DFT often gives a metal weak moments that the real one lacks, so this one's may not be real."]}, "run_times": {"this_property": ["Our DFT code, r²SCAN single point with density of states (14 atoms, 6×6×6 k-mesh, 10×10×10 k-mesh for the density of states, spin-polarised): 3.7 min on 16 vCPUs (AMD EPYC)."]}}